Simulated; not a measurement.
{"formula": "Sr4Ca", "space_group": "R-3m", "property": "magnetic ground state among collinear orders", "method": {"name": "r²SCAN", "program": "dft", "known_error": "On metals with no moment on V to Ni or in an f shell in our tests, it told rightly whether a magnet has a net moment or is an antiferromagnet in 4 of 7, gave moments to 7 of 18 that have no magnetic order, and made weak magnets' moments several times too large. Its competing phases and elements may have used any of our builds. Put on one zero, their energies agreed within 0.13 meV per atom in nine of ten, but about one magnetic run in fifty ended in another state."}, "notes": ["The moments are spins alone, and a site's is that within a sphere whose radius is about 0.4 of its atom's shortest bond.", "A label such as Sr1 counts that element's sites, in the structure's order."], "caution": "Some of these results are doubtful; see the notes after them.", "structure": {"cell": {"a": 4.242, "c": 52.139}, "sites": [["Sr", "6c", 0, 0, 0.201], ["Sr", "6c", 0, 0, 0.3973], ["Ca", "3a", 0, 0, 0]], "relaxed_in": "r²SCAN", "starting_structure": "a guess, made by putting other elements into another crystal's structure, and relaxing or resizing it with learned potentials"}, "values": {"magnetic_order": "ferromagnetic", "kind_of_order_is_decided_in_this_method": false, "net_moment_μB_per_formula_unit": 0.66, "magnetisation_T": 0.028, "site_moments_μB": {"Sr1": 0.04, "Sr2": 0.05, "Ca": 0.05}, "spin_polarisation_at_fermi_level_percent": -15, "list_of_orders": [{"order": "parallel spins", "energy_meV_per_magnetic_atom": 0}, {"order": "no moments", "energy_meV_per_magnetic_atom": 17.1}]}, "ground_state": {"method": "r²SCAN", "program": "dft", "energy_above_hull_meV_per_atom": 11}, "notes_on_the_results": {"notes": ["By their coarse meshes of k-points, the list's energies can be several meV off.", "The polarisation is averaged over about 0.1 eV, and is negative since it favours the minority spin.", "The magnetic order is undecided, since no order with opposed spins was tried. The values are for parallel spins. DFT often gives a metal weak moments that the real one lacks, so this one's may not be real.", "This is the lowest state found from two collinear starts. The list's distances and energies, per Sr or Ca atom, are from rougher runs with fewer k-points, on the structure relaxed from parallel spins. With the two compared states relaxed and with the full k-points, the best other state lies 17.0 meV per Sr or Ca atom higher."]}}